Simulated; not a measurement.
{"material": "Pm-3m NdCd(100) on Cmc2₁ Sr₂Nb₂O₇(010)", "family": "metals on semiconductors and insulators", "design": {"substrate": "Sr2Nb2O7", "film": "NdCd", "fit": 1}, "method": "One abrupt interface between two stoichiometric slabs in vacuum, at 0 K, with the film strained to the substrate. Indices are on the axes of each space group's standard setting. Each crystal was relaxed beforehand in r²SCAN+rVV10 in VASP. The learned potential PET-MAD ranked its faces and endings, and with D3 chose the arrangement, and but for magnetic metals and some other magnets set the film's thinning and inner displacements and each slab's far face, which DFT holds as they are. r²SCAN+rVV10 in our DFT code (PAW, 480 eV, dipole correction) relaxed up to 6 Å on each side of the interface, and the same atoms of each slab alone, for up to three pairs of endings. The values are those of the pair with the highest work of separation less the cost of its two cuts, which is the potential's less what the bare slabs gain in DFT. Band edges are those of the unstrained bulk crystals in HSE06, plus any spin–orbit shift from r²SCAN in VASP, lined up by the atoms' potentials in each slab's middle, and followed to the interface along any field there.", "check_against_measurements": {"summary": "The barriers were compared with published measurements on 249 pairs, whatever face was measured and with a pair's two barriers related by its measured gap, and were 0.45 eV off for electrons and 0.53 for holes (root mean square), with the largest misses on wide gaps. Their differences between two substrates under one metal beat predicting none, though for electrons only narrowly without the gaps of over 5 eV, but those between two metals on one substrate didn't: they were 0.44 eV off against 0.38, though 70% of those measured at 0.2 eV or more had the right sign. The works were compared with those of 62 pairs, mostly from liquid drops on ceramics or glass and then raised by 28% (the median by which the solid metals' calculated surface energies exceed their liquids' measured surface tensions), and were 0.76 J/m² too high on average, most of all on nitrides, SiC and diamond, and their differences were worse than predicting none (1.04 against 0.54 J/m²). The dipole is unchecked. Where two metals' barriers were calculated to differ by 0.65 eV or more, the measured difference was typically a third of that, so a ranking of metals is the calculation's, and may not hold in real contacts. The 25 electron barriers that were calculated at 0.6 eV or less, with 1.5 eV or more for holes, were 0.5 eV too low on average. About a fifth of the library was added after this comparison: most of its magnets, ordered alloys and semimetals, every crystal of over 24 atoms, and those with Pr, Nd or a noble gas. Eleven electron barriers with those metals, seven of them Cr's, were then 0.77 eV off, or 0.43 without Cr on BN, which was 2.2 eV too low. Three more were stopped unfinished.", "properties": {"electron barrier": {"bar": "missed, with an error in a change of substrate of 0.63 eV, against a bar of 0.40 and 1.31 for predicting no change", "least_change_taken_as_resolved": "0.65 eV"}, "hole barrier": {"bar": "missed, with an error in a change of substrate of 0.80 eV, against a bar of 0.40 and 1.71 for predicting no change", "least_change_taken_as_resolved": "0.8 eV"}}, "failed": {"a barrier's change between two metals on one substrate": "an error of 0.44 eV, against a bar of 0.40 and 0.38 for predicting no change", "work of separation": "an error in a change of 1.04 J/m², against a bar of 0.45 and 0.54 for predicting no change"}}, "known_limit": "Against measurements of liquid metals on crystals with a gap, this method's works of separation did worse than predicting no change. They are those of ideal, clean faces, and can be many times the measured ones, above all on diamond, SiC and nitrides. Our DFT code often warns that a k-mesh, which is shifted off Γ, lacks the crystal's symmetry. For 107 bulk crystals with that warning, the HSE06 gaps were within 0.1 eV of VASP's. Its effect on the slabs is untested.", "warnings": ["The 4f electrons of Nd are held in the core, as for a trivalent atom, by pslibrary's PAW files with an added f projector that was set by agreement with VASP.", "Nothing tests how far the two crystals would react in time, or whether this interface could be grown. Other faces, endings or oxygen contents can give very different values."], "caution": "Some of these results are doubtful; see the notes after them.", "substrate": {"formula": "Sr2Nb2O7", "space_group": "Cmc2_1", "lattice_lengths_A": [3.961, 26.652, 5.713], "face": "(010)", "cells_in_the_ending": 1, "outer_planes_before_relaxing": "SrO, O at 0.4 Å, Nb at 1.4 Å, O at 1.7 Å", "on_the_relaxed_bare_face": "each element's outermost atom lies at a depth of 0.0 Å for O, 0.7 Å for Sr and 1.3 Å for Nb", "hse06_gap_eV": 4.05, "r2scan_rvv10_gap_without_spin_orbit_coupling_eV": 3.18, "spin_orbit_coupling_included": true, "bare_ionisation_energy_eV": 7.7, "bare_electron_affinity_eV": 3.65}, "film": {"formula": "NdCd", "space_group": "Pm-3m", "lattice_lengths_A": [3.823, 3.823, 3.823], "face": "(100)", "cells_in_the_ending": 1, "outer_planes_before_relaxing": "Nd, Cd at 1.9 Å", "on_the_relaxed_bare_face": "each element's outermost atom lies at a depth of 0.0 Å for Nd and 1.7 Å for Cd", "note": "The lattice lengths are the unstrained crystal's, and the bare levels the strained film's.", "bare_work_function_eV": 2.85}, "fit": "3 cells of NdCd(100) on 2 of Sr₂Nb₂O₇(010), with [010] along [100], in 45.3 Å² and 112 atoms; the film is strained by +3.6% and −0.4% in the plane and −3.5% along its normal", "values": {"electron_barrier_eV": -0.13, "hole_barrier_eV": 4.18, "work_of_separation_J_per_m2": 2.04, "shortest_distance_across_A": 2.22, "interface_dipole_eV": -0.66}, "standard_errors": {"electron_barrier_eV": 0.2, "hole_barrier_eV": 0.2, "interface_dipole_eV": 0.2}, "definitions": {"electron_barrier_eV": "The substrate's conduction edge less the Fermi level.", "hole_barrier_eV": "The Fermi level less the substrate's valence edge.", "work_of_separation_J_per_m2": "The energy to part the interface into two relaxed slabs, with the film still strained.", "shortest_distance_across_A": "The shortest distance between an atom of the substrate and one of the film.", "interface_dipole_eV": "How far joining raises the film's levels against the substrate's, from where a common vacuum level puts them.", "standard_errors": "Rough allowances for tied endings, a field in a slab, charge in r²SCAN's bands or a semimetal's gap on the k-mesh. They aren't statistical, and leave out the method's own error."}, "search": ["the learned potential PET-MAD, with D3's dispersion, relaxed 32 placings of 2 pairs of endings, and has a work of separation of 2.00 J/m² for this one", "Sr₂Nb₂O₇ ends, before relaxing and in one cell of its face, in SrO, O at 0.4 Å, Nb at 1.4 Å, O at 1.7 Å", "NdCd ends, before relaxing and in one cell of its face, in Nd, Cd at 1.9 Å", "the potential has no spin, and was given La in place of Nd"], "other_endings": ["in the same DFT with NdCd ending in Cd, Nd at 1.9 Å, which ranks 1.48 J/m² behind: electron barrier 0.13 eV, hole barrier 3.92 eV, dipole +0.27 eV and work of separation 0.59 J/m², with a bare work function of 4.05 eV for NdCd and Cd–O nearest across (its joined cell's furthest atom, of Sr, moved 0.63 Å; less sure, for charge in r²SCAN's own bands)"], "bonding": "shortest distance across 2.22 Å (Nd–O, the film's atom first); contacts within 1.17 times their covalent radii and 0.7 Å of both atoms' shortest: Nd–O 11.0 per nm² at 2.22–2.47 Å", "structure": {"cell_A": [[3.961, 0.0, 0.0], [0.0, 11.426, 0.0], [0.0, 0.0, 53.76]], "symbols": "O Sr O Nb O O O Nb Sr O O O O Sr Nb O O O Nb O Sr O O Sr O Nb O O O Nb Sr O O O O Sr Nb O O O Nb O Sr O O Sr O Nb O O O Nb Sr O O O O Sr Nb O O O Nb O Sr O O Sr O Nb O O O Nb Sr O O O O Sr Nb O O O Nb O Sr O Cd Nd Cd Nd Cd Nd Cd Nd Cd Nd Cd Nd Cd Nd Cd Nd Cd Nd Cd Nd Cd Nd Cd Nd", "substrate_atoms": 88, "positions_from_the_learned_potential_A": [[0.0, 1.04, 6.77], [1.98, 2.41, 7.46], [0.0, 3.89, 7.15], [0.0, 5.46, 8.04], [1.98, 11.38, 8.42], [0.0, 1.75, 9.45], [0.0, 4.61, 9.99], [0.01, 2.88, 10.9], [1.99, 0.02, 11.06], [1.98, 2.99, 11.14], [0.0, 1.42, 12.24], [0.0, 4.28, 12.66], [1.98, 0.14, 13.76], [1.98, 2.87, 13.83], [0.0, 0.01, 14.01], [0.0, 1.74, 14.92], [0.0, 4.56, 15.43], [1.98, 2.88, 16.48], [0.0, 2.69, 16.78], [0.0, 1.18, 17.79], [1.98, 5.35, 17.95], [3.96, 3.9, 18.2], [1.98, 1.04, 20.04], [0.0, 2.5, 20.28], [1.98, 4.04, 20.44], [1.98, 5.55, 21.45], [0.0, 0.03, 21.75], [1.98, 1.7, 22.8], [1.98, 4.6, 23.31], [1.98, 2.86, 24.22], [3.96, 0.02, 24.4], [0.0, 3.0, 24.48], [1.98, 1.42, 25.57], [1.98, 4.28, 25.99], [0.0, 0.18, 27.18], [3.96, 3.03, 27.15], [1.98, 0.14, 27.17], [1.98, 1.73, 28.41], [1.98, 4.57, 28.75], [0.0, 2.96, 29.9], [1.98, 2.96, 30.04], [1.98, 1.33, 31.18], [3.96, 5.75, 30.33], [1.98, 4.34, 31.44], [0.0, 6.76, 6.77], [1.98, 8.12, 7.46], [0.0, 9.6, 7.15], [0.0, 11.17, 8.04], [1.98, 5.67, 8.42], [0.0, 7.46, 9.45], [0.0, 10.32, 9.99], [0.01, 8.59, 10.9], [1.99, 5.73, 11.06], [1.98, 8.71, 11.14], [0.0, 7.14, 12.24], [0.0, 9.99, 12.66], [1.98, 5.86, 13.76], [1.98, 8.59, 13.83], [0.0, 5.72, 14.01], [0.0, 7.45, 14.92], [0.0, 10.27, 15.43], [1.98, 8.6, 16.48], [0.0, 8.4, 16.78], [0.0, 6.89, 17.79], [1.98, 11.07, 17.95], [3.96, 9.61, 18.2], [1.98, 6.76, 20.04], [0.0, 8.21, 20.28], [1.98, 9.75, 20.44], [1.98, 11.26, 21.45], [0.0, 5.74, 21.75], [1.98, 7.41, 22.8], [1.98, 10.31, 23.31], [1.98, 8.58, 24.22], [3.96, 5.73, 24.4], [0.0, 8.71, 24.48], [1.98, 7.14, 25.57], [1.98, 9.99, 25.99], [0.0, 5.88, 27.19], [0.0, 8.66, 27.14], [1.98, 5.84, 27.22], [1.98, 7.48, 28.39], [1.98, 10.36, 28.77], [3.96, 8.79, 29.85], [1.98, 8.75, 30.03], [1.98, 7.15, 31.17], [0.0, 0.16, 29.95], [1.98, 9.88, 31.66], [0.01, 9.82, 46.99], [1.98, 0.3, 45.14], [0.01, 9.83, 43.16], [1.98, 0.31, 41.19], [0.0, 9.83, 39.35], [1.98, 0.29, 37.41], [0.0, 9.87, 35.36], [1.98, 0.25, 33.24], [0.01, 6.01, 46.99], [1.98, 7.92, 45.14], [0.01, 6.02, 43.16], [1.98, 7.93, 41.19], [0.0, 6.02, 39.35], [1.98, 7.94, 37.38], [0.0, 6.15, 35.29], [1.98, 8.01, 33.32], [0.01, 2.21, 46.99], [1.98, 4.11, 45.14], [0.01, 2.21, 43.16], [1.98, 4.12, 41.19], [0.0, 2.21, 39.35], [1.98, 4.11, 37.35], [0.0, 2.04, 35.33], [1.98, 4.11, 33.64]], "relaxed_positions_A": [[0.0, 1.04, 6.77], [1.98, 2.41, 7.46], [0.0, 3.89, 7.15], [0.0, 5.46, 8.04], [1.98, 11.38, 8.42], [0.0, 1.75, 9.45], [0.0, 4.61, 9.99], [0.01, 2.88, 10.9], [1.99, 0.02, 11.06], [1.98, 2.99, 11.14], [0.0, 1.42, 12.24], [0.0, 4.28, 12.66], [1.98, 0.14, 13.76], [1.98, 2.87, 13.83], [0.0, 0.01, 14.01], [0.0, 1.74, 14.92], [0.0, 4.56, 15.43], [1.98, 2.88, 16.48], [0.0, 2.69, 16.78], [0.0, 1.18, 17.79], [1.98, 5.35, 17.95], [3.96, 3.9, 18.2], [1.98, 1.04, 20.04], [0.0, 2.5, 20.28], [1.98, 4.04, 20.44], [1.98, 5.55, 21.45], [0.0, 0.03, 21.75], [1.98, 1.7, 22.8], [1.98, 4.6, 23.31], [1.98, 2.86, 24.22], [3.96, 0.02, 24.4], [0.0, 3.0, 24.48], [1.98, 1.42, 25.57], [1.98, 4.28, 25.99], [0.0, 0.16, 27.19], [3.96, 3.0, 27.16], [1.98, 0.12, 27.16], [1.98, 1.73, 28.36], [1.98, 4.55, 28.77], [0.0, 2.86, 29.86], [1.98, 2.94, 30.07], [1.98, 1.29, 31.15], [3.96, 5.78, 30.29], [1.98, 4.27, 31.43], [0.0, 6.76, 6.77], [1.98, 8.12, 7.46], [0.0, 9.6, 7.15], [0.0, 11.17, 8.04], [1.98, 5.67, 8.42], [0.0, 7.46, 9.45], [0.0, 10.32, 9.99], [0.01, 8.59, 10.9], [1.99, 5.73, 11.06], [1.98, 8.71, 11.14], [0.0, 7.14, 12.24], [0.0, 9.99, 12.66], [1.98, 5.86, 13.76], [1.98, 8.59, 13.83], [0.0, 5.72, 14.01], [0.0, 7.45, 14.92], [0.0, 10.27, 15.43], [1.98, 8.6, 16.48], [0.0, 8.4, 16.78], [0.0, 6.89, 17.79], [1.98, 11.07, 17.95], [3.96, 9.61, 18.2], [1.98, 6.76, 20.04], [0.0, 8.21, 20.28], [1.98, 9.75, 20.44], [1.98, 11.26, 21.45], [0.0, 5.74, 21.75], [1.98, 7.41, 22.8], [1.98, 10.31, 23.31], [1.98, 8.58, 24.22], [3.96, 5.73, 24.4], [0.0, 8.71, 24.48], [1.98, 7.14, 25.57], [1.98, 9.99, 25.99], [0.0, 5.84, 27.2], [0.0, 8.63, 27.14], [1.98, 5.82, 27.22], [1.98, 7.46, 28.36], [1.98, 10.33, 28.8], [3.96, 8.7, 29.84], [1.98, 8.74, 30.05], [1.98, 7.12, 31.17], [0.0, 0.13, 29.95], [1.98, 9.85, 31.65], [0.01, 9.83, 46.7], [1.98, 0.31, 44.85], [0.01, 9.84, 42.87], [1.98, 0.32, 40.9], [0.0, 9.84, 39.05], [1.98, 0.3, 37.2], [0.0, 9.86, 35.25], [1.98, 0.26, 33.19], [0.01, 6.02, 46.7], [1.98, 7.93, 44.85], [0.01, 6.03, 42.87], [1.98, 7.94, 40.9], [0.0, 6.03, 39.05], [1.98, 7.96, 37.17], [0.0, 6.15, 35.2], [1.98, 8.0, 33.29], [0.01, 2.22, 46.7], [1.98, 4.12, 44.85], [0.01, 2.22, 42.87], [1.98, 4.13, 40.9], [0.0, 2.22, 39.05], [1.98, 4.13, 37.18], [0.0, 2.1, 35.25], [1.98, 4.11, 33.64]], "largest_force_eV_per_A": 0.038}, "notes_on_the_results": {"warnings": ["The Fermi level has reached r²SCAN's own conduction band, whose carriers hold it back, so the barriers are less sure. The edges are read just behind the relaxed atoms.", "A negative barrier's size isn't reliable, since the edges were corrected after the charge had settled, and the k-mesh misses the band's extremum. It means that there is little or no barrier, and that the other is about the gap.", "The joined cell has rearranged, moving an atom of Sr in Sr₂Nb₂O₇ by 1.4 Å, and another search could end elsewhere."]}, "run_times": ["structure search with the learned potential PET-MAD and D3 (112 atoms): 194 s on 16 vCPUs (AMD EPYC).", "r²SCAN+rVV10 potentials and edges of a bulk crystal in our DFT code (22 atoms): 8 s on 16 vCPUs (AMD EPYC).", "HSE06 band edges of a bulk crystal in our DFT code (22 atoms): 18 s on 60 vCPUs (AMD EPYC).", "r²SCAN+rVV10 relaxation of a slab in our DFT code, 2 runs (88 to 112 atoms): 51 to 850 s each on 16 vCPUs (AMD EPYC, Intel Xeon).", "r²SCAN+rVV10 single point of a slab in our DFT code, 2 runs (88 to 112 atoms): 118 to 566 s each on 16 vCPUs (AMD EPYC, Intel Xeon).", "r²SCAN+rVV10 relaxation of a slab in our DFT code, 3 runs (24 to 112 atoms): 60 to 1,483 s each on 16 vCPUs (Intel Xeon).", "r²SCAN+rVV10 single point of a slab in our DFT code, 3 runs (24 to 112 atoms): 223 to 6,354 s each on 16 vCPUs (Intel Xeon)."]}